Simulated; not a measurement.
{"formula": "Ra2PbTeO6", "space_group": "Fm-3m", "property": "orbital make-up of the electronic states", "method": {"name": "r²SCAN, with Löwdin's projections of the states", "program": "our DFT code", "known_error": "In our tests on 61 crystals, our DFT code and VASP agreed within 0.05 eV on a centre and 1 point on a share nine times in ten, but another choice of orbitals often changes a share by 10 to 60% of itself, and typically moves a centre by 0.1 eV, or by 0.3 for an early metal's d and 0.7 for a metal's p."}, "notes": ["Our DFT code projects the states on free atoms' orbitals, made orthogonal by Löwdin's method, and our own script averages over energy, so counts and shares are approximate.", "A shell's centre is the mean energy of the middle 80% of its filled states, over all its element's atoms, and its marks are the means around their 10% and 90% points. Its count includes its share of the bonds, so a formally empty shell has one too.", "What a shell has below the lowest energy that is counted, as in the 2s bands of N, O and F, is left out, so its count can be short.", "Energies are from the valence-band top, and states are counted down to −12 eV, or −17 for Pb 6s and Te 5s. A shell may have gaps between its marks, so its centre is a mean and needn't be a level. Weight in a distant band can pull a mark far out, and the centre too.", "The shares of the highest filled and the lowest empty state are means over any states that are degenerate with them. Those within 0.3 eV can differ, since a flatter band nearby can outweigh that state.", "The rest of the states lies in shells that aren't named, such as most elements' outer s, or in no orbital, as between the atoms. Most metals' empty p shells aren't projected on, so their neighbours' counts and shares take in part of that weight.", "The empty d shell of Ra is projected on for the shares, and not for the counts.", "The d shell of Ra is wide enough to take in part of the neighbours' states, so its weight in the filled states can be too high.", "These states are calculated without spin–orbit coupling, which would split Pb 6p and Te 5p.", "The remaining notes are on the crystal's structure and ground state.", "Nearly all the compounds of Ra from which the hull is built are copies of like elements' compounds, so a missing competing phase is likelier than usual.", "The gap in r²SCAN is typically 20 to 30% too narrow, by our tests.", "With spin–orbit coupling a gap in r²SCAN is usually too narrow, so it needn't be nearer the real one than the gap without."], "values": {"filled_shells": {"Pb 6s": {"electrons_per_atom": 1.8, "centre_eV": -5.46, "lower_mark_eV": -9.1, "upper_mark_eV": -0.5}, "Pb 6p": {"electrons_per_atom": 1.0, "centre_eV": -4.68, "lower_mark_eV": -9.7, "upper_mark_eV": -2.2}, "Te 5s": {"electrons_per_atom": 0.7, "centre_eV": -9.83, "lower_mark_eV": -10.8, "upper_mark_eV": -6.7}, "Te 5p": {"electrons_per_atom": 1.3, "centre_eV": -5.58, "lower_mark_eV": -7.3, "upper_mark_eV": -3.5}, "O 2p": {"electrons_per_atom": 5.2, "centre_eV": -2.68, "lower_mark_eV": -6.2, "upper_mark_eV": -1.3}}, "shares_within_0.3_eV_of_the_valence_band_top_percent": {"O 2p": 65, "Pb 6s": 27, "Te 5p": 1, "Ra 6d": 1, "the rest": 5}, "shares_within_0.3_eV_of_the_conduction_band_bottom_percent": {"Pb 6p": 36, "O 2p": 26, "Te 5s": 21, "Ra 6d": 1, "Te 5p": 1, "the rest": 15}, "shares_of_the_highest_filled_state_percent": {"O 2p": 66, "Pb 6s": 29, "Te 5s": 1, "the rest": 4}, "shares_of_the_lowest_empty_state_percent": {"Pb 6p": 38, "O 2p": 25, "Te 5s": 22, "the rest": 15}}, "structure": {"cell": {"a": 8.754}, "sites": [["Ra", "8c", 0.25, 0.25, 0.25], ["Pb", "4a", 0, 0, 0], ["Te", "4b", 0.5, 0.5, 0.5], ["O", "24e", 0.278, 0, 0]], "relaxed_in": "r²SCAN", "starting_structure": "a guess, made by putting other elements into another crystal's structure, with its cell estimated from like compounds, by learned potentials and a fit to DFT's volumes"}, "ground_state": {"method": "r²SCAN", "program": "our DFT code", "energy_above_hull_meV_per_atom": 0, "magnetic_order": "none"}, "run_times": {"this_property": ["Our DFT code, r²SCAN single point with density of states, 2 runs (10 atoms, 5×5×5 k-mesh, 11×11×11 k-mesh for the density of states): 5 to 7 s each on 16 vCPUs.", "Of these, the runs added for the analysis of the shells (methods run: r²SCAN) used 1.9 vCPU-minutes.", "Of these, the runs added for the analysis of the band edges (methods run: r²SCAN) used 80 vCPU-seconds.", "A calculation may also rest on runs that weren't added for it."]}}